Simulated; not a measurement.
{"property": "nucleation of a metal on a surface: a small cluster, flat against heaped", "metal": "Ni", "atoms": 4, "substrate": "β-Si₃N₄(10-10) with 4.5 NH₂ and 4.5 NH per nm²", "series": ["Ni clusters on β-Si₃N₄(10-10) with 4.5 NH₂ and 4.5 NH per nm², by the number of atoms", "Clusters of 4 atoms on β-Si₃N₄(10-10) with 4.5 NH₂ and 4.5 NH per nm², by the metal", "Clusters of 4 Ni atoms, by the substrate"], "slab": "The slab was cut from the bulk crystal, with six planes of Si. Its lowest layers are held at the bulk's places, and their cut bonds are capped with H. Its top was annealed with the learned potential PET-MAD-S 1.6, and r²SCAN+rVV10 then chose among several forms. Its cell has 120 atoms.", "method": "Plane-wave PAW DFT, with a dipole correction, a 2×2 k-mesh and 0.03 eV of Gaussian smearing, from which the energies are extrapolated to none. r²SCAN+rVV10 (cutoff 510 eV) chose the structures. PBEsol (510 eV) and rev-vdW-DF2 (510 eV) relaxed those again wherever they give a value, with no wider search. All are on r²SCAN+rVV10's lattice. HSE06+D3(BJ) (510 eV) gives single points on r²SCAN+rVV10's structures. In the DFT code each final energy had a search for lower electronic states with collinear spins, which doesn't try every magnetic order. There is no spin–orbit, zero-point or thermal term, and no vibrations were calculated. The free atom is in each method's lowest state, which needn't be the real atom's.", "search": "The learned potentials PET-MAD-S v1.6.0 and PET-OMat-S v1.0.0 (with D3) and a third one relaxed 562 random, grown and altered starts, some of them as deep as the lone adatom, and any that split or came within 4.3 Å of its periodic image was dropped. r²SCAN+rVV10 at 450 eV on a 1×1 k-mesh shifted off Γ began to relax 38 of their low structures, and went on with 9, of which 4 had the full settings. A potential also chose some of the relaxations' steps, but every structure here ends on DFT's own forces (at most 0.06 eV/Å, or 0.08 in the other relaxed methods).", "definitions": "A cluster is heaped if an atom sits on top of others, or stands over 1.2 Å above one and clearly further from the slab, so an upright one counts. Any other is called flat, and can be tilted, puckered or even three-dimensional. Either may be a saddle. One under which a bond of the slab has parted counts apart, as reacted. Reactions, alloying and defects weren't searched for. But for their difference, the energies are of the lower of flat and heaped, and a positive binding is a gain.", "known_errors": "This method missed our own marks against measurements. In r²SCAN+rVV10, dimers' binding on metals had a median error of 47% (0.09 eV; always guessing the measured median gives 34%), too strong in 6 of 14, with the right sign in 10 of 11 changes over 0.1 eV. Lone atoms' binding, nearly all on metals, had a median error of 26% (0.53 eV; always guessing the measured median gives 15%), too strong in 21 of 26, with the right sign in 48 of 62 changes over 0.1 eV. Whether the flat cluster of six is the lower gave the observed wetting in 50 of 59 pairs, and wrongly said 'wets' in 9 and 'does not wet' in 0, while guessing that metals alone are wetted gets 50. No nitride, silica or passivated face was among these. A search of twice the effort from another seed, on 25 random pairs of this sort, ended over 0.1 eV lower for 8 of 129 structures and as much higher for 1 (by at most 1.2 eV, or 11% of that one's binding against free atoms). It found 6 forms that the first hadn't, and missed 3. With a denser mesh (and a metal one layer thicker) or a wider sheet, the binding per atom of 12 clusters of four against free atoms moved by at most 0.09 eV (2%). Heaped less flat moved by at most 0.11 eV (10% of its mean size), but for one case whose new search missed the lowest heap, by 2.0 eV.", "doubts": ["Some of these results are doubtful; see the notes after them."], "energies_eV": {"heaped less flat, for the whole cluster (positive if flat is lower)": {"r²SCAN+rVV10": -0.56, "PBEsol": -0.63, "rev-vdW-DF2": -0.41, "HSE06+D3(BJ)": -0.4}, "binding per atom, against lone adatoms": {"r²SCAN+rVV10": 1.24, "PBEsol": 0.78, "rev-vdW-DF2": 0.98, "HSE06+D3(BJ)": 1.07}, "binding of the last atom, against a lone adatom": {"r²SCAN+rVV10": 1.72, "PBEsol": 0.94, "rev-vdW-DF2": 1.39}, "energy per atom over the bulk metal": {"r²SCAN+rVV10": 2.0, "PBEsol": 2.09, "rev-vdW-DF2": 1.91}, "binding per atom, against free atoms": {"r²SCAN+rVV10": 2.85, "PBEsol": 3.37, "rev-vdW-DF2": 2.97, "HSE06+D3(BJ)": 2.2}, "binding against two clusters, of 2 and 2 atoms": {"r²SCAN+rVV10": 2.06, "PBEsol": 2.3, "rev-vdW-DF2": 2.2, "HSE06+D3(BJ)": 0.57}}, "agreement_on_the_sign": {"heaped less flat, for the whole cluster (positive if flat is lower)": "all 4 methods agree", "binding per atom, against lone adatoms": "all 4 methods agree"}, "structures_in_r²SCAN+rVV10": {"surface_cell_ang": [[11.56, 0.0], [-1.57, 11.45]], "flat": {"shape": "planar", "raised_atoms": 0, "distances_between_neighbours_ang": [2.22, 2.22, 2.23, 2.24, 2.28], "each_atom's_nearest_in_the_slab_ang": ["N 1.94", "N 1.97", "H 2.44", "H 2.44"], "heights_over_the_clean_slab's_highest_atom_but_H_ang": [0.74, 0.37, 1.14, 1.15], "largest_move_of_a_slab_atom_but_H_ang": 0.33, "bader_charge_e": -0.09, "atoms'_Hirshfeld_moments_muB": [0.9, 0.6, 1.2, 1.2], "moment_of_the_cell_muB": 4.0, "highest_filled_and_lowest_empty_level_on_the_mesh_from_the_vacuum_eV": [-3.56, -2.76], "binding_within_the_cluster_lifted_off_and_frozen_eV": 7.29, "binding_of_that_frozen_cluster_to_the_slab_eV": 3.56, "distance_to_its_periodic_image_ang": 9.5, "atoms_from_its_middle_ang": ["Ni -1.21 -1.39 -0.11", "Ni 1.17 1.33 -0.48", "Ni -0.84 0.78 0.29", "Ni 0.88 -0.72 0.30"], "nearest_slab_atoms_ang": ["N -2.41 -2.76 -0.81", "N 2.44 2.80 -0.83", "H 0.84 -1.04 -2.12", "H -1.10 0.66 -2.13", "H -2.07 -3.66 -0.47", "H -3.35 -2.55 -0.47", "H 2.07 3.64 -0.40", "H 3.33 2.57 -0.40", "H 3.72 0.38 -0.48", "H -0.15 3.75 -0.48", "N 1.51 1.77 -3.26", "H -3.99 -0.53 -0.34", "H 0.03 -4.02 -0.34", "Si 2.57 2.96 -2.60", "Si -2.41 -2.74 -2.58"]}, "heaped": {"shape": "three-dimensional", "raised_atoms": 2, "distances_between_neighbours_ang": [2.24, 2.26, 2.27, 2.27, 2.28, 2.29], "each_atom's_nearest_in_the_slab_ang": ["H 2.89, H 3.04", "N 2.08, N 2.09, H 2.35, H 2.36", "N 1.97", "H 2.90, H 2.94, H 3.18"], "heights_over_the_clean_slab's_highest_atom_but_H_ang": [1.26, -0.75, 0.62, 1.21], "largest_move_of_a_slab_atom_but_H_ang": 0.33, "bader_charge_e": -0.09, "atoms'_Hirshfeld_moments_muB": [1.0, 0.9, 0.7, 1.2], "moment_of_the_cell_muB": 4.0, "highest_filled_and_lowest_empty_level_on_the_mesh_from_the_vacuum_eV": [-3.15, -2.25], "binding_within_the_cluster_lifted_off_and_frozen_eV": 7.51, "binding_of_that_frozen_cluster_to_the_slab_eV": 3.89, "distance_to_its_periodic_image_ang": 9.5, "atoms_from_its_middle_ang": ["Ni 1.15 -0.35 0.68", "Ni 0.31 0.31 -1.33", "Ni -0.87 -1.06 0.03", "Ni -0.59 1.10 0.62"], "nearest_slab_atoms_ang": ["N -2.11 -2.48 -0.53", "N -0.84 1.20 -2.83", "N 1.36 -0.71 -2.82", "H -1.46 1.63 -2.14", "H 1.87 -1.26 -2.14", "H -1.76 -3.38 -0.19", "H -3.05 -2.27 -0.19", "H 1.89 2.26 -0.32", "H 0.30 -3.59 -0.09", "H -3.57 -0.26 -0.08", "N 1.84 2.07 -3.05", "Si -2.08 -2.44 -2.29", "Si 2.41 0.51 -3.50", "Si 0.21 2.42 -3.50", "H 0.29 4.03 -0.25", "Si -1.77 0.13 -3.84", "Si 0.43 -1.79 -3.83", "N -0.48 -2.83 -2.80", "N -2.68 -0.91 -2.81"]}}, "states_in_HSE06+D3(BJ)": {"flat": {"moment_of_the_cell_muB": 4.0, "highest_filled_and_lowest_empty_level_on_the_mesh_from_the_vacuum_eV": [-3.49, -2.35]}, "heaped": {"moment_of_the_cell_muB": 4.0, "highest_filled_and_lowest_empty_level_on_the_mesh_from_the_vacuum_eV": [-3.03, -1.78]}, "clean slab": {"band_edges_from_the_vacuum_on_a_2x2_mesh_through_Gamma_eV": [-5.44, -0.76]}, "D3's_part_of_heaped_less_flat_which_can_jump_with_coordination_eV": -0.05}, "lone_adatom": {"binding_against_the_free_atom_eV": {"r²SCAN+rVV10": 1.61, "PBEsol": 2.59, "rev-vdW-DF2": 1.99, "HSE06+D3(BJ)": 1.12}, "in_r²SCAN+rVV10": {"each_atom's_nearest_in_the_slab_ang": ["N 1.95, N 1.95, H 2.00"], "heights_over_the_clean_slab's_highest_atom_but_H_ang": [-0.9], "largest_move_of_a_slab_atom_but_H_ang": 0.9, "bader_charge_e": 0.07, "atoms'_Hirshfeld_moments_muB": [0.0], "moment_of_the_cell_muB": 0.0, "highest_filled_and_lowest_empty_level_on_the_mesh_from_the_vacuum_eV": [-2.56, -0.88]}}, "free_atom's_unpaired_electrons": {"r²SCAN+rVV10": 2.0, "PBEsol": 2.0, "rev-vdW-DF2": 2.0, "HSE06+D3(BJ)": 2.0}, "bulk_metal_cohesive_energy_eV": {"r²SCAN+rVV10": 4.85, "PBEsol": 5.46, "rev-vdW-DF2": 4.88}, "clean_slab_in_r²SCAN+rVV10": {"band_edges_from_the_vacuum_on_a_2x2_mesh_through_Gamma_eV": [-4.8, -0.71]}, "other_runs": "Those of the lone adatom, the clean slab and the other references are in this pair's record of two atoms, and each smaller cluster's in its own.", "notes_on_the_results": {"doubts": ["Under the lone adatom, a slab atom over 4.5 Å away moved by 1.2 Å, so its energy may include a change of the surface itself.", "The lone adatom lies 0.9 Å below the slab's highest atom but H, and so in the surface or a hollow of it.", "Under the flat cluster of 3, a slab atom over 4.5 Å away moved by 1.1 Å, so its energy may include a change of the surface itself.", "An atom of the flat cluster of 3 lies 0.8 Å below the slab's highest atom but H, and so in the surface or a hollow of it.", "Under the heaped cluster of 3, a slab atom over 4.5 Å away moved by 1.3 Å, so its energy may include a change of the surface itself.", "An atom of the heaped cluster of 3 lies 0.8 Å below the slab's highest atom but H, and so in the surface or a hollow of it.", "An atom of the heaped cluster lies 0.8 Å below the slab's highest atom but H, and so in the surface or a hollow of it.", "The flat cluster rests on top of the surface's caps, 1.1 Å higher than the foot of the heaped one, which reaches between them, so heaped less flat isn't a preference of shape. Starts at the lone adatom's depth left no lower intact flat one, though a flat one between them may have been missed.", "With 2 Ni a reacted structure lies lower in r²SCAN+rVV10, so the intact ones that the energies use are only metastable.", "The program questioned the state or energy of the lone adatom in HSE06+D3(BJ) (dispersion_reference_change), the flat cluster in HSE06+D3(BJ) (lost_charge_order), the heaped cluster in HSE06+D3(BJ) (dispersion_reference_change) and the free atom in rev-vdW-DF2 (unconfirmed_state)."]}, "run_times": ["relaxations with a learned potential, and not DFT, 5 runs (124 atoms): 1 to 29 s each on one shared H100.", "search for a cluster's structures on the learned potential PET-MAD-S v1.6.0 (124 atoms): 1,000 s on 8 vCPUs (AMD EPYC).", "search for a cluster's structures on the learned potential PET-OMat-S v1.0.0 (124 atoms): 1,144 s on 8 vCPUs (AMD EPYC).", "r²SCAN+rVV10 points of a first look at a cluster, in the DFT code, 9 runs (124 atoms): 12 to 15 s each on one H100.", "r²SCAN+rVV10 points of a first look at a cluster (first steps chosen on PET-MAD-S v1.6.0, corrected to them), in the DFT code, 12 runs (124 atoms): 20 to 42 s each on one H100.", "r²SCAN+rVV10 points of a first look at a cluster (first steps chosen on PET-OMat-S v1.0.0, corrected to them), in the DFT code, 17 runs (124 atoms): 18 to 32 s each on one H100.", "r²SCAN+rVV10 points that relax a cluster, in the DFT code, 5 runs (124 atoms): 16 to 22 s each on one H100.", "r²SCAN+rVV10 points that relax a cluster (first steps chosen on PET-MAD-S v1.6.0, corrected to them), in the DFT code, 3 runs (124 atoms): 30 to 56 s each on one H100.", "r²SCAN+rVV10 points that relax a cluster (first steps chosen on PET-OMat-S v1.0.0, corrected to them), in the DFT code (124 atoms): 23 s on one H100.", "r²SCAN+rVV10 points that relax a cluster, with the search for lower states, in the DFT code, 3 runs (124 atoms): 47 to 59 s each on one H100.", "r²SCAN+rVV10 points that relax a cluster, with the search for lower states (first steps chosen on PET-MAD-S v1.6.0, corrected to them), in the DFT code (124 atoms): 61 s on one H100.", "search for a cluster's structures at the lone adatom's depth, on the learned potential PET-MAD-S v1.6.0, 3 runs (124 atoms): 391 to 512 s each on 16 vCPUs (AMD EPYC).", "search for a cluster's structures at the lone adatom's depth, on the learned potential PET-OMat-S v1.0.0, 3 runs (124 atoms): 196 to 510 s each on 16 vCPUs (AMD EPYC, Intel Xeon).", "PBEsol points that relax a cluster, with the search for lower states, in the DFT code, 2 runs (124 atoms): 45 to 64 s each on one H100.", "rev-vdW-DF2 points that relax a cluster, with the search for lower states, in the DFT code, 2 runs (124 atoms): 42 to 43 s each on one H100.", "HSE06+D3(BJ) single point of a cluster on its slab, with the search for lower states, in the DFT code, 2 runs (124 atoms): 240 to 253 s each on one H100.", "r²SCAN+rVV10 single points of a cluster lifted off its slab, with the search for lower states, in the DFT code, 2 runs (4 atoms): 24 to 28 s each on one H100."]}